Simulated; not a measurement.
{"material": "P6/mmm BaAg₅(0001) on P6₃mc CdS(11-20)", "family": "metals on semiconductors and insulators", "design": {"substrate": "CdS", "film": "BaAg5", "fit": 1}, "method": "One abrupt interface between two stoichiometric slabs in vacuum, at 0 K, with the film strained to the substrate. Indices are on the axes of each space group's standard setting. Each crystal was relaxed beforehand in r²SCAN+rVV10 in VASP. The learned potential PET-MAD ranked its faces and endings, and with D3 chose the arrangement, and but for magnetic metals and some other magnets set the film's thinning and inner displacements and each slab's far face, which DFT holds as they are. r²SCAN+rVV10 in our DFT code (PAW, 480 eV, dipole correction) relaxed up to 6 Å on each side of the interface, and the same atoms of each slab alone, for up to three pairs of endings. The values are those of the pair with the highest work of separation less the cost of its two cuts, which is the potential's less what the bare slabs gain in DFT. Band edges are those of the unstrained bulk crystals in HSE06, plus any spin–orbit shift from r²SCAN in VASP, lined up by the atoms' potentials in each slab's middle, and followed to the interface along any field there.", "check_against_measurements": {"summary": "The barriers were compared with published measurements on 249 pairs, whatever face was measured and with a pair's two barriers related by its measured gap, and were 0.45 eV off for electrons and 0.53 for holes (root mean square), with the largest misses on wide gaps. Their differences between two substrates under one metal beat predicting none, though for electrons only narrowly without the gaps of over 5 eV, but those between two metals on one substrate didn't: they were 0.44 eV off against 0.38, though 70% of those measured at 0.2 eV or more had the right sign. The works were compared with those of 62 pairs, mostly from liquid drops on ceramics or glass and then raised by 28% (the median by which the solid metals' calculated surface energies exceed their liquids' measured surface tensions), and were 0.76 J/m² too high on average, most of all on nitrides, SiC and diamond, and their differences were worse than predicting none (1.04 against 0.54 J/m²). The dipole is unchecked. Where two metals' barriers were calculated to differ by 0.65 eV or more, the measured difference was typically a third of that, so a ranking of metals is the calculation's, and may not hold in real contacts. The 25 electron barriers that were calculated at 0.6 eV or less, with 1.5 eV or more for holes, were 0.5 eV too low on average. About a fifth of the library was added after this comparison: most of its magnets, ordered alloys and semimetals, every crystal of over 24 atoms, and those with Pr, Nd or a noble gas. Eleven electron barriers with those metals, seven of them Cr's, were then 0.77 eV off, or 0.43 without Cr on BN, which was 2.2 eV too low. Three more were stopped unfinished.", "properties": {"electron barrier": {"bar": "missed, with an error in a change of substrate of 0.63 eV, against a bar of 0.40 and 1.31 for predicting no change", "least_change_taken_as_resolved": "0.65 eV"}, "hole barrier": {"bar": "missed, with an error in a change of substrate of 0.80 eV, against a bar of 0.40 and 1.71 for predicting no change", "least_change_taken_as_resolved": "0.8 eV"}}, "failed": {"a barrier's change between two metals on one substrate": "an error of 0.44 eV, against a bar of 0.40 and 0.38 for predicting no change", "work of separation": "an error in a change of 1.04 J/m², against a bar of 0.45 and 0.54 for predicting no change"}}, "known_limit": "Against measurements of liquid metals on crystals with a gap, this method's works of separation did worse than predicting no change. They are those of ideal, clean faces, and can be many times the measured ones, above all on diamond, SiC and nitrides.", "warnings": ["Nothing tests how far the two crystals would react in time, or whether this interface could be grown. Other faces, endings or oxygen contents can give very different values."], "caution": "Some of these results are doubtful; see the notes after them.", "substrate": {"formula": "CdS", "space_group": "P6_3mc", "lattice_lengths_A": [4.149, 4.149, 6.761], "face": "(11-20)", "cells_in_the_ending": 1, "outer_planes_before_relaxing": "Cd₂S₂, Cd₂S₂ at 2.1 Å", "on_the_relaxed_bare_face": "each element's outermost atom lies at a depth of 0.0 Å for S and 0.6 Å for Cd", "hse06_gap_eV": 2.19, "r2scan_rvv10_gap_without_spin_orbit_coupling_eV": 1.59, "spin_orbit_coupling_included": true, "bare_ionisation_energy_eV": 6.67, "bare_electron_affinity_eV": 4.48}, "film": {"formula": "BaAg5", "space_group": "P6/mmm", "lattice_lengths_A": [5.825, 5.825, 4.541], "face": "(0001)", "cells_in_the_ending": 1, "outer_planes_before_relaxing": "BaAg₂, Ag₃ at 2.3 Å", "on_the_relaxed_bare_face": "each element's outermost atom lies at a depth of 0.0 Å for Ba and 1.6 Å for Ag", "note": "The lattice lengths are the unstrained crystal's, and the bare levels the strained film's.", "bare_work_function_eV": 2.57}, "fit": "5 cells of BaAg₅(0001) on 3 of CdS(11-20), with [1-100] along [1-101], in 145.8 Å² and 198 atoms; the film is strained by +3.3% and −3.9% in the plane and +0.6% along its normal", "values": {"electron_barrier_eV": 0.35, "hole_barrier_eV": 1.84, "work_of_separation_J_per_m2": 1.1, "shortest_distance_across_A": 2.64, "interface_dipole_eV": -2.27}, "standard_errors": {}, "definitions": {"electron_barrier_eV": "The substrate's conduction edge less the Fermi level.", "hole_barrier_eV": "The Fermi level less the substrate's valence edge.", "work_of_separation_J_per_m2": "The energy to part the interface into two relaxed slabs, with the film still strained.", "shortest_distance_across_A": "The shortest distance between an atom of the substrate and one of the film.", "interface_dipole_eV": "How far joining raises the film's levels against the substrate's, from where a common vacuum level puts them."}, "search": ["the learned potential PET-MAD, with D3's dispersion, relaxed 32 placings of 2 pairs of endings, and has a work of separation of 1.12 J/m² for this one", "CdS ends, before relaxing and in one cell of its face, in Cd₂S₂, Cd₂S₂ at 2.1 Å", "BaAg₅ ends, before relaxing and in one cell of its face, in BaAg₂, Ag₃ at 2.3 Å"], "other_endings": ["in the same DFT with BaAg₅ ending in Ag₃, BaAg₂ at 2.3 Å, which ranks 0.20 J/m² behind: electron barrier 0.40 eV, hole barrier 1.79 eV, dipole −0.72 eV and work of separation 0.90 J/m², with a bare work function of 4.16 eV for BaAg₅ and Ag–S nearest across (its joined cell's furthest atom, of Cd, moved 0.57 Å)"], "bonding": "shortest distance across 2.64 Å (Ag–S, the film's atom first); contacts within 1.17 times their covalent radii and 0.7 Å of both atoms' shortest: Ag–S 2.7 per nm² at 2.64–2.71 Å, Ag–Cd 6.2 per nm² at 2.66–3.06 Å, Ba–S 5.5 per nm² at 2.93–3.24 Å, Ba–Cd 2.1 per nm² at 3.36–3.69 Å", "structure": {"cell_A": [[6.761, 7.187, 0.0], [-13.522, 7.187, 0.0], [0.0, 0.0, 44.8]], "symbols": "Cd Cd S S Cd Cd S S Cd Cd S S Cd Cd S S Cd Cd S S Cd Cd S S Cd Cd S S Cd Cd S S Cd Cd S S Cd Cd S S Cd Cd S S Cd Cd S S Cd Cd S S Cd Cd S S Cd Cd S S Cd Cd S S Cd Cd S S Cd Cd S S Cd Cd S S Cd Cd S S Cd Cd S S Cd Cd S S Cd Cd S S Cd Cd S S Cd Cd S S Cd Cd S S Cd Cd S S Ag Ag Ag Ba Ag Ag Ag Ag Ag Ba Ag Ag Ag Ag Ag Ba Ag Ag Ag Ag Ag Ba Ag Ag Ag Ag Ag Ba Ag Ag Ag Ag Ag Ba Ag Ag Ag Ag Ag Ba Ag Ag Ag Ag Ag Ba Ag Ag Ag Ag Ag Ba Ag Ag Ag Ag Ag Ba Ag Ag Ag Ag Ag Ba Ag Ag Ag Ag Ag Ba Ag Ag Ag Ag Ag Ba Ag Ag Ag Ag Ag Ba Ag Ag Ag Ag Ag Ba Ag Ag", "substrate_atoms": 108, "positions_from_the_learned_potential_A": [[-7.09, 11.57, 7.69], [-3.71, 9.99, 7.69], [-2.64, 12.1, 7.08], [-6.02, 9.46, 7.08], [-6.77, 8.35, 9.2], [-10.15, 6.02, 9.2], [-2.57, 8.43, 9.3], [-5.96, 13.13, 9.3], [-6.78, 11.95, 11.39], [-3.4, 9.6, 11.39], [-2.57, 12.0, 11.32], [-5.95, 9.56, 11.32], [-6.76, 8.38, 13.42], [-10.14, 5.99, 13.42], [-2.54, 8.38, 13.42], [-5.92, 13.18, 13.42], [-6.76, 11.98, 15.49], [-3.38, 9.58, 15.49], [-2.54, 11.98, 15.49], [-5.92, 9.58, 15.49], [-6.76, 8.38, 17.57], [-10.14, 5.99, 17.57], [-2.54, 8.38, 17.57], [-5.92, 13.18, 17.57], [-6.7, 12.03, 19.69], [-3.36, 9.54, 19.66], [-2.53, 11.95, 19.66], [-5.91, 9.61, 19.6], [-6.92, 8.23, 21.46], [-10.03, 5.73, 21.82], [-2.51, 8.54, 21.87], [-5.89, 13.2, 21.88], [-7.04, 11.81, 23.75], [-3.73, 9.39, 23.96], [-2.81, 12.01, 24.18], [-6.2, 9.49, 23.47], [-0.33, 4.38, 7.69], [-10.47, 9.99, 7.69], [4.12, 4.92, 7.08], [0.74, 2.27, 7.08], [-0.01, 1.17, 9.2], [3.37, 6.02, 9.2], [-9.33, 8.43, 9.3], [0.81, 5.95, 9.3], [-0.02, 4.77, 11.39], [-10.16, 9.6, 11.39], [4.19, 4.81, 11.32], [0.81, 2.37, 11.32], [0.0, 1.2, 13.42], [3.38, 5.99, 13.42], [-9.3, 8.38, 13.42], [0.84, 5.99, 13.42], [0.0, 4.79, 15.49], [-10.14, 9.58, 15.49], [4.22, 4.79, 15.49], [0.84, 2.4, 15.49], [0.0, 1.2, 17.57], [3.38, 5.99, 17.57], [-9.3, 8.38, 17.57], [0.84, 5.99, 17.57], [0.01, 4.8, 19.62], [-10.12, 9.53, 19.65], [4.27, 4.72, 19.57], [0.86, 2.42, 19.61], [0.0, 1.26, 21.65], [3.21, 6.06, 21.39], [-9.45, 8.25, 21.76], [0.71, 6.06, 21.7], [-0.01, 5.1, 23.96], [-9.99, 9.77, 23.74], [4.04, 5.0, 23.49], [0.83, 2.59, 23.69], [-7.09, 4.38, 7.69], [-3.71, 2.8, 7.69], [-2.64, 4.92, 7.08], [0.74, 9.46, 7.08], [-0.01, 8.35, 9.2], [-3.39, 6.02, 9.2], [4.19, 8.43, 9.3], [-5.96, 5.95, 9.3], [-6.78, 4.77, 11.39], [-3.4, 2.42, 11.39], [-2.57, 4.81, 11.32], [0.81, 9.56, 11.32], [0.0, 8.38, 13.42], [-3.38, 5.99, 13.42], [4.22, 8.38, 13.42], [-5.92, 5.99, 13.42], [-6.76, 4.79, 15.49], [-3.38, 2.4, 15.49], [-2.54, 4.79, 15.49], [0.84, 9.58, 15.49], [0.0, 8.38, 17.57], [-3.38, 5.99, 17.57], [4.22, 8.38, 17.57], [-5.92, 5.99, 17.57], [-6.73, 4.73, 19.59], [-3.4, 2.44, 19.6], [-2.52, 4.8, 19.59], [0.83, 9.54, 19.67], [0.06, 8.51, 21.85], [-3.23, 6.14, 21.58], [4.25, 8.35, 21.59], [-5.82, 5.97, 21.61], [-5.36, 5.0, 23.88], [-2.93, 2.0, 23.9], [-2.6, 4.62, 23.55], [1.1, 9.56, 23.91], [-3.83, 9.41, 37.66], [-8.56, 10.84, 37.72], [-5.85, 11.57, 37.72], [-6.53, 8.69, 35.59], [-4.28, 11.12, 35.45], [-7.42, 12.01, 35.45], [-3.82, 9.4, 33.18], [-8.56, 10.85, 33.18], [-5.85, 11.56, 33.18], [-6.53, 8.68, 30.91], [-4.25, 11.1, 30.93], [-7.43, 12.01, 30.9], [-3.77, 9.46, 28.61], [-8.56, 10.85, 28.57], [-5.83, 11.5, 28.69], [-6.66, 8.86, 26.29], [-4.32, 11.21, 26.32], [-7.03, 12.42, 26.44], [5.64, 6.53, 37.66], [0.91, 7.97, 37.72], [3.61, 8.69, 37.72], [2.94, 5.81, 35.59], [-1.58, 1.06, 35.45], [2.05, 9.13, 35.45], [5.65, 6.53, 33.18], [0.91, 7.97, 33.18], [3.61, 8.69, 33.18], [2.93, 5.82, 30.87], [-1.6, 1.1, 30.89], [2.03, 9.13, 30.89], [5.62, 6.59, 28.65], [0.91, 7.97, 28.53], [3.59, 8.69, 28.59], [3.13, 5.53, 26.23], [-1.61, 1.06, 26.24], [2.21, 8.77, 26.19], [-9.24, 7.97, 37.66], [-0.45, 2.22, 37.72], [2.26, 2.94, 37.72], [-11.93, 7.25, 35.59], [-9.69, 9.68, 35.45], [0.7, 3.38, 35.45], [-9.23, 7.97, 33.18], [-0.45, 2.22, 33.18], [2.26, 2.94, 33.18], [-11.96, 7.24, 30.84], [-9.71, 9.68, 30.89], [0.68, 3.37, 30.9], [-9.25, 7.9, 28.71], [-0.45, 2.19, 28.57], [2.23, 2.94, 28.61], [-11.74, 7.11, 24.77], [-9.9, 9.25, 26.43], [0.66, 3.12, 26.23], [-5.18, 3.66, 37.66], [-3.15, 12.28, 37.72], [-7.21, 5.82, 37.72], [-1.12, 10.13, 35.59], [-5.63, 5.37, 35.45], [-8.77, 6.26, 35.45], [-5.17, 3.65, 33.18], [-3.15, 12.28, 33.18], [-7.2, 5.81, 33.18], [-1.1, 10.14, 30.87], [-5.62, 5.36, 30.91], [-8.79, 6.25, 30.94], [-5.23, 3.64, 28.59], [-3.15, 12.27, 28.63], [-7.23, 5.82, 28.67], [-0.97, 10.19, 25.99], [-5.73, 5.7, 26.41], [-8.82, 6.32, 26.36], [0.23, 5.1, 37.66], [-4.5, 6.53, 37.72], [-1.8, 7.25, 37.72], [-2.47, 4.38, 35.59], [-0.22, 6.81, 35.45], [-3.36, 7.7, 35.45], [0.24, 5.09, 33.18], [-4.5, 6.53, 33.18], [-1.8, 7.25, 33.18], [-2.47, 4.39, 30.89], [-0.22, 6.83, 30.85], [-3.32, 7.74, 30.9], [0.25, 5.04, 28.6], [-4.5, 6.62, 28.67], [-1.77, 7.3, 28.51], [-2.59, 4.48, 26.49], [-0.05, 6.64, 26.25], [-3.47, 7.88, 26.29]], "relaxed_positions_A": [[-7.09, 11.57, 7.69], [-3.71, 9.99, 7.69], [-2.64, 12.1, 7.08], [-6.02, 9.46, 7.08], [-6.77, 8.35, 9.2], [-10.15, 6.02, 9.2], [-2.57, 8.43, 9.3], [-5.96, 13.13, 9.3], [-6.78, 11.95, 11.39], [-3.4, 9.6, 11.39], [-2.57, 12.0, 11.32], [-5.95, 9.56, 11.32], [-6.76, 8.38, 13.42], [-10.14, 5.99, 13.42], [-2.54, 8.38, 13.42], [-5.92, 13.18, 13.42], [-6.76, 11.98, 15.49], [-3.38, 9.58, 15.49], [-2.54, 11.98, 15.49], [-5.92, 9.58, 15.49], [-6.76, 8.38, 17.57], [-10.14, 5.99, 17.57], [-2.54, 8.38, 17.57], [-5.92, 13.18, 17.57], [-6.71, 12.03, 19.71], [-3.37, 9.54, 19.67], [-2.53, 11.96, 19.66], [-5.92, 9.61, 19.6], [-6.91, 8.21, 21.46], [-10.05, 5.74, 21.85], [-2.53, 8.54, 21.87], [-5.9, 13.19, 21.89], [-7.06, 11.82, 23.8], [-3.72, 9.31, 24.02], [-2.81, 12.04, 24.21], [-6.18, 9.52, 23.44], [-0.33, 4.38, 7.69], [-10.47, 9.99, 7.69], [4.12, 4.92, 7.08], [0.74, 2.27, 7.08], [-0.01, 1.17, 9.2], [3.37, 6.02, 9.2], [-9.33, 8.43, 9.3], [0.81, 5.95, 9.3], [-0.02, 4.77, 11.39], [-10.16, 9.6, 11.39], [4.19, 4.81, 11.32], [0.81, 2.37, 11.32], [0.0, 1.2, 13.42], [3.38, 5.99, 13.42], [-9.3, 8.38, 13.42], [0.84, 5.99, 13.42], [0.0, 4.79, 15.49], [-10.14, 9.58, 15.49], [4.22, 4.79, 15.49], [0.84, 2.4, 15.49], [0.0, 1.2, 17.57], [3.38, 5.99, 17.57], [-9.3, 8.38, 17.57], [0.84, 5.99, 17.57], [0.01, 4.8, 19.64], [-10.13, 9.52, 19.68], [4.27, 4.71, 19.55], [0.87, 2.42, 19.59], [0.02, 1.25, 21.65], [3.19, 6.07, 21.36], [-9.43, 8.25, 21.77], [0.7, 6.07, 21.71], [-0.01, 5.12, 23.99], [-9.94, 9.77, 23.78], [4.02, 5.02, 23.46], [0.88, 2.61, 23.63], [-7.09, 4.38, 7.69], [-3.71, 2.8, 7.69], [-2.64, 4.92, 7.08], [0.74, 9.46, 7.08], [-0.01, 8.35, 9.2], [-3.39, 6.02, 9.2], [4.19, 8.43, 9.3], [-5.96, 5.95, 9.3], [-6.78, 4.77, 11.39], [-3.4, 2.42, 11.39], [-2.57, 4.81, 11.32], [0.81, 9.56, 11.32], [0.0, 8.38, 13.42], [-3.38, 5.99, 13.42], [4.22, 8.38, 13.42], [-5.92, 5.99, 13.42], [-6.76, 4.79, 15.49], [-3.38, 2.4, 15.49], [-2.54, 4.79, 15.49], [0.84, 9.58, 15.49], [0.0, 8.38, 17.57], [-3.38, 5.99, 17.57], [4.22, 8.38, 17.57], [-5.92, 5.99, 17.57], [-6.74, 4.74, 19.62], [-3.4, 2.45, 19.61], [-2.51, 4.8, 19.57], [0.83, 9.55, 19.66], [0.03, 8.52, 21.85], [-3.23, 6.13, 21.58], [4.26, 8.33, 21.56], [-5.81, 5.96, 21.63], [-5.33, 4.98, 23.92], [-2.9, 1.94, 23.92], [-2.59, 4.58, 23.52], [1.1, 9.55, 23.89], [-3.81, 9.41, 37.67], [-8.54, 10.85, 37.74], [-5.84, 11.57, 37.73], [-6.51, 8.69, 35.6], [-4.26, 11.13, 35.46], [-7.4, 12.01, 35.46], [-3.8, 9.41, 33.2], [-8.54, 10.85, 33.2], [-5.83, 11.57, 33.2], [-6.51, 8.69, 30.9], [-4.22, 11.1, 30.93], [-7.41, 12.0, 30.9], [-3.77, 9.45, 28.62], [-8.56, 10.86, 28.58], [-5.8, 11.47, 28.7], [-6.67, 8.86, 26.26], [-4.33, 11.22, 26.3], [-7.04, 12.41, 26.5], [5.65, 6.54, 37.67], [0.92, 7.97, 37.74], [3.63, 8.7, 37.73], [2.96, 5.82, 35.6], [-1.56, 1.07, 35.46], [2.06, 9.14, 35.46], [5.67, 6.53, 33.2], [0.92, 7.98, 33.2], [3.63, 8.69, 33.2], [2.96, 5.81, 30.85], [-1.59, 1.12, 30.9], [2.05, 9.11, 30.9], [5.61, 6.59, 28.69], [0.92, 8.0, 28.54], [3.59, 8.72, 28.59], [3.14, 5.54, 26.2], [-1.57, 1.05, 26.28], [2.2, 8.74, 26.17], [-9.22, 7.98, 37.67], [-0.43, 2.22, 37.74], [2.28, 2.95, 37.73], [-11.92, 7.26, 35.6], [-9.67, 9.69, 35.46], [0.71, 3.39, 35.46], [-9.21, 7.97, 33.2], [-0.43, 2.23, 33.2], [2.28, 2.94, 33.2], [-11.96, 7.25, 30.76], [-9.69, 9.66, 30.89], [0.69, 3.39, 30.92], [-9.21, 7.89, 28.72], [-0.44, 2.22, 28.59], [2.23, 2.96, 28.62], [-11.78, 7.15, 24.78], [-9.89, 9.25, 26.47], [0.64, 3.12, 26.22], [-5.16, 3.66, 37.67], [-3.13, 12.29, 37.74], [-7.19, 5.82, 37.73], [-1.1, 10.13, 35.6], [-5.61, 5.38, 35.46], [-8.75, 6.26, 35.46], [-5.15, 3.66, 33.2], [-3.13, 12.29, 33.2], [-7.19, 5.82, 33.2], [-1.07, 10.13, 30.88], [-5.62, 5.38, 30.92], [-8.79, 6.25, 30.95], [-5.21, 3.66, 28.63], [-3.12, 12.26, 28.61], [-7.23, 5.83, 28.67], [-0.96, 10.21, 26.0], [-5.69, 5.71, 26.45], [-8.84, 6.34, 26.33], [0.25, 5.1, 37.67], [-4.48, 6.54, 37.74], [-1.78, 7.26, 37.73], [-2.45, 4.38, 35.6], [-0.21, 6.82, 35.46], [-3.34, 7.7, 35.46], [0.26, 5.1, 33.2], [-4.49, 6.54, 33.2], [-1.78, 7.26, 33.2], [-2.46, 4.4, 30.89], [-0.19, 6.83, 30.86], [-3.3, 7.75, 30.92], [0.26, 5.05, 28.61], [-4.48, 6.61, 28.71], [-1.76, 7.29, 28.55], [-2.57, 4.46, 26.47], [-0.04, 6.68, 26.29], [-3.45, 7.83, 26.34]], "largest_force_eV_per_A": 0.02}, "notes_on_the_results": {"warnings": ["The joined cell has rearranged, moving an atom of Cd in CdS by 1.4 Å and an atom of Ba in BaAg₅ by 1.6 Å, and another search could end elsewhere.", "Alone, the slab of BaAg₅ has rearranged, moving an atom of Ba by 1.7 Å, much as in the joined cell. Its bare levels are that slab's, and the work is measured against it."]}, "run_times": ["structure search with the learned potential PET-MAD and D3 (198 atoms): 421 s on 16 vCPUs (AMD EPYC).", "r²SCAN+rVV10 potentials and edges of a bulk crystal in our DFT code (4 atoms): 5 s on 16 vCPUs (Intel Xeon).", "HSE06 band edges of a bulk crystal in our DFT code (4 atoms): 23 s on 16 vCPUs (Intel Xeon).", "r²SCAN+rVV10 relaxation of a slab in our DFT code, 5 runs (90 to 198 atoms): 70 to 1,048 s each on 16 vCPUs (AMD EPYC, Intel Xeon).", "r²SCAN+rVV10 single point of a slab in our DFT code, 2 runs (198 atoms): 239 s each on 60 vCPUs (Intel Xeon).", "r²SCAN+rVV10 single point of a slab in our DFT code, 3 runs (90 to 108 atoms): 55 to 176 s each on 16 vCPUs (AMD EPYC)."]}